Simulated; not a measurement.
{"formula": "Cd3PtO2(BO3)2", "space_group": "C2/m", "property": "effective masses", "method": {"name": "r²SCAN without spin–orbit coupling or phonons, as the bare bands' conductivity masses, averaged over each edge's carriers at 300 K", "program": "The DFT code and BoltzTraP2 26.3.1"}, "notes": ["A carrier's mass is the harmonic mean over directions.", "The distance to the next band is the least at one k-point, among the states within 0.1 eV of the edge.", "Spin–orbit coupling on its heavy atoms can change the masses markedly.", "Values are capped at 50 mₑ. A heavier mass is only rough, and the interpolation's noise can make it far too light.", "Coordinates of k are in the reciprocal axes of the conventional cell.", "The remaining notes are on the crystal's structure and ground state.", "The gap of an oxide of Zn, Cd, In or tetravalent Sn in r²SCAN is often half the real one."], "caution": "Some of these results are doubtful; see the notes after them.", "structure": {"cell": {"a": 17.605, "b": 3.277, "c": 5.648, "beta": 90.54}, "sites": [["Cd", "2a", 0, 0, 0], ["Cd", "4i", 0.186, 0, 0.6962], ["Pt", "2d", 0, 0.5, 0.5], ["B", "4i", 0.3549, 0, 0.81], ["O", "4i", 0.0539, 0, 0.6428], ["O", "4i", 0.3113, 0, 0.6098], ["O", "4i", 0.3293, 0, 0.0346], ["O", "4i", 0.4358, 0, 0.7914]], "relaxed_in": "r²SCAN", "starting_structure": "a guess, made by putting other elements into another crystal's structure, and relaxing or resizing it with learned potentials"}, "values": {"electron_mass_mₑ": 7.5, "electron_masses_by_direction_mₑ": {"along b": 3.3, "along c": 11, "along a": "over 50"}, "electron_density_of_states_mass_mₑ": 9.5, "effective_density_of_conduction_states_at_300_K_per_cm3": 7.3e+20, "conduction_bottom_at": "zone-boundary point k = (0.5, 0.5, 0)", "distance_to_the_next_conduction_band_eV": 1.09, "hole_mass_mₑ": 3.1, "hole_masses_by_direction_mₑ": {"along b": 1.6, "along c": 3.4, "normal to the bc plane": 27}, "hole_density_of_states_mass_mₑ": 4.5, "effective_density_of_valence_states_at_300_K_per_cm3": 2.4e+20, "valence_top_at": "near k = (0, 0.51, 0)", "distance_to_the_next_valence_band_eV": 0.29}, "ground_state": {"method": "r²SCAN", "program": "dft", "energy_above_hull_meV_per_atom": 0, "magnetic_order": "none"}, "notes_on_the_results": {"notes": ["The conduction band comes within 0.02 eV of its bottom at a point near k = (0, 0.51, 0) too.", "Electrons, whose edge lies at the zone-boundary point k = (0.5, 0.5, 0): 3.26 mₑ along b, 11.1 along c and 330 along a, with a harmonic mean of 7.50. Their band comes within 0.02 eV of that edge at a point near k = (0, 0.51, 0), where the gap counts as direct. Their density-of-states mass, with all bands and valleys, is 9.47 mₑ. At the edge's own wavevector, the next band lies 1.25 eV higher. Among the states within 0.1 eV of the edge, that vertical distance falls to about 1.09 eV.", "The gap of these bands, 2.00 eV, is well under HSE06's with spin–orbit coupling, 3.44, so their edges may be other states than the real ones, or have other shapes."], "on_the_method": {"known_error": "We have no test on bands as narrow as its electrons' and holes', whose masses depend strongly on the functional, and whose real carriers often hop as small polarons."}}, "run_times": {"this_property": ["r²SCAN single point with band energies, 4 runs (14 atoms, 60 k-points): from 5 s (bands at 104 k-points) to 17 s (bands at 280 k-points) on 16 vCPUs, summing to 34 s.", "r²SCAN single point with band energies, 2 runs (14 atoms, 60 k-points): 8 s (bands at 7 k-points) and 8 s (bands at 2 k-points) on 4 vCPUs (Intel Xeon).", "BoltzTraP2, band interpolation and Boltzmann transport (14 atoms, 5 bands, 371 irreducible k-points): 12 s on 4 vCPUs (AMD EPYC).", "Together these used 11 vCPU-minutes."]}}